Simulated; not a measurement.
{"series": "Adsorption of the methylaluminium chlorides on α-cristobalite SiO₂(101) with 4.9 F per nm², beyond DFT", "what_changes": "the number of Cl", "about": "These values are gathered from the members' own records, and the series may have further members that aren't given here. A pair of members is compared in the methods that have both. The methods disagree on it if two put it in opposite orders, each by more than any stated margin, and it's otherwise too close to tell if one is within that margin. Signs are counted likewise. A percentage is null where the mean size is within the margin. Agreement between methods doesn't show that they're right.", "quantities": [{"quantity": "adsorption energy, in eV", "methods_and_checks": ["Plane-wave PAW DFT, with one adsorbate in a periodic slab's cell. A learned potential proposed the poses, r²SCAN+rVV10 relaxed the best, and the other functionals took its lowest structure, which they relaxed again on metals and left as it was elsewhere, so another form may be lower in them. Each value is for the lowest structure found in which the adsorbate stays whole, counted from the clean slab and the free adsorbate, and is negative for binding. A member that reacted in every start, or in effect in its lowest structure, is missing. Reactions weren't searched for and no barrier was calculated, so a member with no remark on a lower product may be only metastable too. Members can also differ in their cell, as each one's coverage shows, and unlike surfaces in their slab's thickness and in how fully they're ended. The methods beyond DFT are single points on r²SCAN+rVV10's structures. The RPA takes the whole slab and PBEsol's orbitals, and rSE adds renormalised single excitations. A CCSD(T)-corrected value is RPA+rSE's on the slab, or failing that r²SCAN+rVV10's, plus CCSD(T)'s difference from it on a capped cluster."], "members": [{"member": "AlMe3", "note": "0.6 per nm²; Al partly bonded to the surface's F at 2.23 Å; counted from the monomer, though its vapour can be largely dimers; in r²SCAN+rVV10 its class is unchecked against measurements; in CCSD(T) its class is unchecked against measurements", "CCSD(T)-corrected": -0.43, "RPA+rSE": -0.46, "RPA": -0.34, "r²SCAN+rVV10": -0.53, "rev-vdW-DF2": -0.41, "RPBE-D3": -0.38, "HSE06-D3": -0.53, "ωB97M-V": -0.53}, {"member": "AlMe2Cl", "note": "0.6 per nm²; Al bonded to the surface's F at 2.12 Å; counted from the monomer, though its vapour can be largely dimers; in r²SCAN+rVV10 its class is unchecked against measurements; in CCSD(T) its class is unchecked against measurements", "CCSD(T)-corrected": -0.54, "RPA+rSE": -0.56, "RPA": -0.44, "r²SCAN+rVV10": -0.64, "rev-vdW-DF2": -0.49, "RPBE-D3": -0.44, "HSE06-D3": -0.65, "ωB97M-V": -0.64}, {"member": "AlCl3", "note": "0.6 per nm²; Al bonded to the surface's F at 1.98 Å; counted from the monomer, though its vapour can be largely dimers; in r²SCAN+rVV10 its class is unchecked against measurements; in CCSD(T) its class is unchecked against measurements", "CCSD(T)-corrected": -0.64, "RPA+rSE": -0.64, "RPA": -0.54, "r²SCAN+rVV10": -0.73, "rev-vdW-DF2": -0.55, "RPBE-D3": -0.49, "HSE06-D3": -0.75, "ωB97M-V": -0.73}], "agreement": {"margin": 0.05, "all methods": {"on_each_member's_sign": {"agree": 3, "disagree": 0}, "on_each_pair's_order": {"agree": 2, "disagree": 0, "too_close_to_tell": 1}}, "RPA+rSE against CCSD(T)-corrected": {"on_each_member's_sign": {"agree": 3, "disagree": 0}, "on_each_pair's_order": {"agree": 3, "disagree": 0}, "mean_difference": -0.0167, "mean_absolute_difference_as_percent_of_the_mean_size": 3.1, "mean_absolute_difference_in_changes_between_members_as_percent_of_their_mean_size": 14.3}, "RPA against CCSD(T)-corrected": {"on_each_member's_sign": {"agree": 3, "disagree": 0}, "on_each_pair's_order": {"agree": 3, "disagree": 0}, "mean_difference": 0.0967, "mean_absolute_difference_as_percent_of_the_mean_size": 18.0, "mean_absolute_difference_in_changes_between_members_as_percent_of_their_mean_size": 4.8}, "r²SCAN+rVV10 against CCSD(T)-corrected": {"on_each_member's_sign": {"agree": 3, "disagree": 0}, "on_each_pair's_order": {"agree": 3, "disagree": 0}, "mean_difference": -0.0967, "mean_absolute_difference_as_percent_of_the_mean_size": 18.0, "mean_absolute_difference_in_changes_between_members_as_percent_of_their_mean_size": 4.8}, "rev-vdW-DF2 against CCSD(T)-corrected": {"on_each_member's_sign": {"agree": 3, "disagree": 0}, "on_each_pair's_order": {"agree": 3, "disagree": 0}, "mean_difference": 0.0533, "mean_absolute_difference_as_percent_of_the_mean_size": 9.9, "mean_absolute_difference_in_changes_between_members_as_percent_of_their_mean_size": 33.3}, "RPBE-D3 against CCSD(T)-corrected": {"on_each_member's_sign": {"agree": 3, "disagree": 0}, "on_each_pair's_order": {"agree": 2, "disagree": 0, "too_close_to_tell": 1}, "mean_difference": 0.1, "mean_absolute_difference_as_percent_of_the_mean_size": 18.6, "mean_absolute_difference_in_changes_between_members_as_percent_of_their_mean_size": 47.6}, "HSE06-D3 against CCSD(T)-corrected": {"on_each_member's_sign": {"agree": 3, "disagree": 0}, "on_each_pair's_order": {"agree": 3, "disagree": 0}, "mean_difference": -0.107, "mean_absolute_difference_as_percent_of_the_mean_size": 19.9, "mean_absolute_difference_in_changes_between_members_as_percent_of_their_mean_size": 4.8}, "ωB97M-V against CCSD(T)-corrected": {"on_each_member's_sign": {"agree": 3, "disagree": 0}, "on_each_pair's_order": {"agree": 3, "disagree": 0}, "mean_difference": -0.0967, "mean_absolute_difference_as_percent_of_the_mean_size": 18.0, "mean_absolute_difference_in_changes_between_members_as_percent_of_their_mean_size": 4.8}}}]}